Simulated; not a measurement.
{"title": "Electromigration barriers: the Al vacancy in Al4Ca", "crystal": {"formula": "Al4Ca", "structure": "space group I4/mmm", "space group": "I4/mmm (139)", "r²SCAN conventional cell's edges in Å, and its angles": [4.333, 4.333, 11.192, 90.0, 90.0, 90.0]}, "method": "Plane-wave PAW DFT in our DFT code, in a periodic cell of 125 sites, at the perfect crystal's lattice at 0 K, with no spin–orbit coupling or zero-point energy. The learned potential PET-MAD proposed the starting structures, and gives none of the values. Structures and vibrations are r²SCAN's, without spin, with 0.25 eV of Gaussian smearing and k-points about 0.21 Å⁻¹ apart. Energies are single points on an interpolated mesh that is three times as fine, extrapolated from 0.15 eV of smearing to none, each with a search for lower electronic and magnetic states at 0.29 Å⁻¹. PBEsol and RPBE take those structures, scaled to their own volumes of the crystal. The smooth cutoff's middle is 360 eV in r²SCAN and 360 eV in the others. Each energy is corrected to zero pressure, by r²SCAN's stress and bulk modulus. The vibrations of form 2 were run separately, in 2 minutes on an H100, and aren't among its listed runs.", "lab_check": "This method missed its lab check. The main method differed from the measured values of 12 energies of vacancies' formation and migration by 12% on average; 5 elements' activation energies of self-diffusion by 3% on average; 5 elements' diffusion coefficients at high temperatures by a factor of 6.9 on average (all too low); 7 tracers' activation energies in compounds by 27% on average (5 too high); and 4 tracers' diffusion coefficients in compounds by a factor of 110 on average (all too low). Those are in Al, Co, Cu, Mo, MoSi2, Ni2Si, Ni3Al, NiAl, TiAl and W, and we found no firm value for Ru, Rh or Ir. Only the compounds' tracers were outside our limits. Compounds were taken as exactly stoichiometric, though a slight excess of one element can move their energies by more than these misses.", "our_tests": "In r²SCAN, in five or six crystals of high symmetry, cells of over twice the size moved 24 single defects' formation energies by 2% on average (0.13 eV at most), and 10 vacancies' barriers by 2% (0.08 eV). One of those cells' 9 searches for an interstitial missed its lowest form, by 0.2 eV. Denser k-points moved such energies by under 1% on average, and prefactors by up to threefold. A second search, on another potential, repeated 20 of 20 defects' barriers, and VASP's single points differed on 13 by under 1% on average (0.04 eV at most). A search can still miss a lower form or route. ", "about": "As this defect travels it carries 1 Al atom the other way. A migration barrier is the highest saddle of the lowest route found on which the defect advances without end, over the lowest form that has the same atoms, which needn't lie on that route. How much it carries depends on its number too, so the activation energy adds its formation energy, with atoms taken from or given to the bulk. That is an effective energy at 300 °C, with the chemical potentials that the bulk's single defects set at the exact composition. Rates are from classical harmonic transition-state theory, with the forms in equilibrium with each other, and are poor for barriers under about 0.15 eV. All methods use r²SCAN's vibrations of all the free atoms, in which any mode under 1.0 THz counts as that, but for a saddle's unstable one. Diffusion is that of a walk on the listed hops. A hop with no prefactor of its own takes that of r²SCAN's limiting one, and a form with no vibrations of its own takes the entropy of r²SCAN's lowest. The walk's count of parallel paths can be threefold off. The temperatures stand for a working chip, an accelerated test and the hottest step in making its wiring, at zero pressure. The current's force isn't calculated here. Lengths are in Å, volumes in Å³, charges in e and moments in μB. Bader charges are rough, and are left out where the program found their basins unstable.", "search": {"about": "The potential tried hops of near atoms of either element into an empty site, and of two in a chain where one alone fell back. The defect had to stay within about 5 Å across, with at most three further misplaced atoms or empty sites. It sought no saddle over 7 eV. r²SCAN screened the likely hops by single points, and refined the lowest routes by climbing-image elastic bands.", "on the potential": {"forms": 5, "elastic bands": 13}, "in r²SCAN": {"single points": 8, "relaxations": 2, "elastic bands": 2}}, "effective formation energy of its lowest form, eV": {"r²SCAN": 0.67, "PBEsol": 0.5, "RPBE": 0.6, "spread": "0.17 eV, or 29% of their mean size"}, "supercell": [[0.0, 0.0, -11.1918], [10.8328, -10.8328, -5.5959], [-10.8328, -10.8328, 5.5959]], "perfect crystal, in r²SCAN": {"Al": {}, "Ca": {}}, "forms, with energies over each method's lowest": [{"form": 1, "energy, eV": {"r²SCAN": 0.0, "PBEsol": 0.08, "RPBE": 0.0}, "in r²SCAN": {"parts": [{"part": "Al vacancy", "site's multiplicity and symmetry": "4, 4mm", "neighbours": {"Al": "1 at 2.24, 4 at 2.42"}, "neighbours in the perfect cell": {"Al": "1 at 2.55, 4 at 2.65"}}], "structure": {"elements, in order": "Al99Ca25", "positions": [[-2.1662, -13.1846, -2.673], [-2.1665, -15.1657, -10.228], [-0.1884, -15.1653, -2.6714], [-0.1033, -15.166, -8.4475], [-0.0198, -17.3126, -6.8602], [-0.0473, -17.2852, -4.2986], [2.1504, -17.3264, -8.3872], [2.1515, -12.9998, -2.806], [2.0845, -15.1658, -1.2795], [2.139, -15.1657, -9.9161], [4.297, -15.1659, -2.7871], [4.3318, -10.8337, -8.3918], [4.3279, -13.0026, -6.867], [4.3253, -13.0011, -4.324], [6.4924, -12.997, -8.3995], [-6.5009, -8.6653, -2.7962], [-6.4989, -10.8336, -1.2714], [-6.4986, -10.8338, 1.2722], [-4.3328, -10.8475, -2.8068], [-4.3276, -10.849, -8.3872], [-4.3134, -13.0196, -6.8611], [-4.2859, -13.0466, -4.2994], [-2.1664, -13.1028, -8.448], [-2.1667, -8.7011, -2.7874], [-2.1672, -10.9132, -1.2795], [-2.1667, -10.8601, -9.9159], [-0.0009, -10.848, -2.8059], [-0.0058, -10.8488, -8.3871], [-0.0198, -13.0192, -6.8607], [-0.0466, -13.0465, -4.2993], [2.1505, -13.0051, -8.3871], [2.1682, -8.6652, -2.7958], [2.1656, -10.8335, -1.2709], [2.1653, -10.834, -9.9191], [4.3337, -10.8315, -2.796], [4.3487, -6.4994, -8.4025], [4.3343, -8.6654, -6.8669], [4.3345, -8.6651, -4.3234], [6.5006, -8.6513, -8.402], [6.5055, -8.6502, -13.983], [6.5026, -10.8275, -12.4629], [6.5012, -10.8249, -9.9199], [8.6663, -10.819, -13.9979], [-2.1669, -17.1468, -2.672], [8.6663, -8.5857, -6.8748], [8.6664, -8.6388, -15.5114], [-0.0007, -19.4842, -2.8059], [2.1515, -17.332, -2.8058], [-8.6671, -8.6656, 4.3251], [-8.6673, -8.6647, -4.3234], [-6.4991, -8.6675, 2.7998], [4.3193, -15.166, -8.4025], [-6.5051, -6.4966, -1.2711], [-6.5077, -6.4979, 1.2719], [-4.3405, -6.5019, -2.8034], [-4.3359, -6.5069, -8.3992], [-4.3303, -8.6716, -6.8672], [-4.3315, -8.6736, -4.3243], [-2.1666, -8.6801, -8.402], [-2.1664, -4.3331, -2.7991], [-2.1668, -6.5161, -1.28], [-2.1666, -6.5037, -9.9241], [0.0069, -6.5019, -2.8033], [0.0025, -6.507, -8.3991], [-0.0031, -8.6716, -6.8667], [-0.0013, -8.6742, -4.3237], [2.1658, -8.6677, -8.3915], [2.1805, -4.3332, -2.8066], [2.1714, -6.4964, -1.271], [2.1744, -6.4984, -9.9197], [4.3487, -6.494, -2.7912], [-6.4848, -12.9999, -2.8066], [4.4147, -4.3333, -6.876], [4.3605, -4.3335, -4.3207], [-4.1458, -15.1664, -2.673], [-4.2297, -15.1661, -8.4483], [6.5194, -6.4797, -12.457], [6.5473, -6.4531, -9.8956], [-2.1663, -17.2289, -8.4477], [6.4971, -12.9921, -13.9952], [-4.3502, -4.3331, -6.8762], [-4.3369, -4.3331, -4.3287], [-2.1667, -4.3331, -8.3948], [8.6662, -10.7975, -8.3832], [-2.1666, -2.1498, -1.2802], [-2.1667, -2.1626, -9.9244], [0.0071, -2.1641, -2.8035], [0.0024, -2.1591, -8.3994], [0.0169, -4.333, -6.8764], [0.004, -4.3331, -4.3288], [2.2023, -4.3331, -8.3834], [-8.6648, -10.8335, 2.7998], [2.172, -2.1697, -1.2714], [2.1742, -2.1681, -9.9202], [-6.4836, -13.0053, 2.804], [-0.0055, -19.4828, -8.3869], [-0.0028, 0.0054, -6.867], [-0.0016, 0.0078, -4.324], [-8.667, -10.8313, -2.7963], [-2.1665, -15.1658, -5.6186], [0.0001, -17.3331, 0.0095], [2.1406, -15.1659, -5.5833], [4.3198, -13.0048, -11.1947], [-6.4906, -10.8419, -5.6063], [-4.3336, -12.9992, 0.0094], [-2.1665, -10.8586, -5.5831], [-0.0006, -12.9982, 0.0096], [2.1579, -10.8419, -5.6062], [4.3422, -8.6571, -11.2021], [6.5051, -10.8195, -5.5988], [8.6664, -8.6405, -11.179], [-8.6753, -8.6569, -0.0102], [-6.5133, -6.4939, -5.5989], [-4.3277, -8.6793, -0.003], [-2.1664, -6.4986, -5.6003], [-0.0058, -8.6797, -0.003], [2.1799, -6.4943, -5.5989], [4.3589, -4.3335, -11.1795], [6.5001, -6.5001, -5.5856], [-4.3323, -4.3332, -0.0042], [-2.1665, -2.1675, -5.6004], [-0.0011, -4.333, -0.0042], [2.1801, -2.1722, -5.5992], [-0.0055, 0.0133, -0.0031]]}}}, {"form": 2, "energy, eV": {"r²SCAN": 0.05, "PBEsol": 0.0, "RPBE": 0.01}, "in r²SCAN": {"parts": [{"part": "Al vacancy", "site's multiplicity and symmetry": "4, -4m2"}], "other atoms far off any site, with that distance": [["Al", 0.6], ["Al", 0.6], ["Al", 0.6], ["Al", 0.6]], "its vibrations' entropy over form 1's, with thermal expansion, in k": 0.8, "its share of these defects at 300 °C": 0.42}}], "hops, with energies likewise": [{"hop": 1, "from form": 2, "to form": 1, "moves": ["Al goes 1.85 Å, from Al's site to Al's site"], "saddle, eV": {"r²SCAN": 0.14, "PBEsol": 0.09, "RPBE": 0.09}, "r²SCAN Vineyard prefactor from form 1, THz": 4.1}, {"hop": 2, "from form": 1, "to form": 1, "moves": ["Al goes 1.93 Å along about ⟨001⟩, from Al's site to Al's site"], "saddle, eV": {"r²SCAN": 0.33, "PBEsol": 0.14, "RPBE": 0.21}, "r²SCAN Vineyard prefactor from form 1, THz": 46.0}], "directions": {"in the basal plane": {"the hops in one period of r²SCAN's route, each in some orientation and sense": [1, 1], "limiting hop": {"r²SCAN": 1, "PBEsol": 1, "RPBE": 1}, "migration barrier, eV": {"r²SCAN": 0.14, "PBEsol": 0.09, "RPBE": 0.09, "spread": "0.05 eV, or 50% of their mean size"}, "activation energy, with its formation, eV": {"r²SCAN": 0.81, "PBEsol": 0.59, "RPBE": 0.69, "spread": "0.22 eV, or 32% of their mean size"}, "r²SCAN migration volume": -4.1, "rates": {"r²SCAN unstable mode, i THz": 2.1, "r²SCAN Vineyard prefactor from form 1, in the fixed cell, THz": 4.1, "prefactor with thermal expansion, as used, THz": 1.7, "prefactor in a method with another limiting hop or lowest form, from r²SCAN's vibrations of those, with thermal expansion, as used, THz": {"PBEsol": 0.8}, "log10 of the passages over one such saddle each way, per second, over the number of defects in the lowest form": {"100 °C": {"r²SCAN": 10.3, "PBEsol": 10.7, "RPBE": 11.0, "spread": 0.7}, "300 °C": {"r²SCAN": 11.0, "PBEsol": 11.1, "RPBE": 11.5, "spread": 0.5}, "400 °C": {"r²SCAN": 11.2, "PBEsol": 11.2, "RPBE": 11.6, "spread": 0.4}}}, "log10 of the defect's own diffusion coefficient at 300 °C, in cm²/s": {"r²SCAN": -4.3, "PBEsol": -4.0, "RPBE": -4.0}, "limiting saddle, in r²SCAN": {"moving atoms": [{"element": "Al", "off the straight line": 0.03, "neighbours": {"Al": "2 at 2.64, 1 at 2.86, 2 at 2.96, 1 at 3.11, 1 at 3.19", "Ca": "2 at 3.23"}}], "structure": {"elements, in order": "Al99Ca25", "positions": [[-2.188, -14.8444, -1.4254], [-2.1889, -15.1147, -10.0077], [0.0292, -15.2011, -2.7987], [-0.0486, -15.1287, -8.4043], [-0.0036, -17.3299, -6.8879], [-0.0198, -17.353, -4.334], [2.1681, -17.3279, -8.396], [2.0445, -12.9992, -2.8409], [2.1803, -15.1496, -1.2691], [2.1541, -15.1592, -9.9097], [4.3414, -15.1731, -2.7926], [4.3253, -10.8321, -8.3885], [4.3206, -12.9992, -6.8582], [4.2723, -12.9994, -4.3076], [6.4948, -12.9994, -8.3827], [-6.5022, -8.6736, -2.7903], [-6.5109, -10.8879, -1.2743], [-6.4763, -10.8579, 1.2946], [-4.3935, -10.7875, -2.829], [-4.2924, -10.9473, -8.3396], [-4.2625, -12.9993, -6.5298], [-3.1368, -12.9994, -3.5407], [-2.2271, -12.9994, -8.355], [-2.18, -8.7533, -2.7639], [-2.188, -11.1542, -1.4254], [-2.1889, -10.8842, -10.0077], [0.0293, -10.7977, -2.7987], [-0.0486, -10.8698, -8.4043], [-0.0385, -12.9993, -6.7961], [-0.3543, -12.9994, -4.2041], [2.1267, -12.9994, -8.36], [2.1557, -8.6734, -2.8025], [2.1803, -10.8489, -1.2691], [2.1541, -10.8397, -9.9098], [4.3414, -10.8258, -2.7926], [4.3305, -6.4921, -8.3862], [4.3304, -8.6631, -6.8639], [4.3262, -8.6651, -4.3274], [6.4955, -8.6657, -8.3935], [6.4956, -8.6703, -13.9944], [6.5039, -10.8372, -12.46], [6.4983, -10.8328, -9.9147], [8.6664, -10.8218, -13.9897], [-2.1801, -17.2452, -2.7638], [8.6699, -8.6217, -6.8752], [8.6642, -8.6545, -15.5214], [0.0056, -19.5085, -2.8016], [2.1557, -17.325, -2.8025], [-8.6657, -8.6578, 4.3235], [-8.6661, -8.6562, -4.3297], [-6.5014, -8.6723, 2.7896], [4.3254, -15.1663, -8.3885], [-6.5024, -6.5025, -1.268], [-6.5066, -6.501, 1.2685], [-4.3373, -6.5003, -2.7976], [-4.3371, -6.4954, -8.3985], [-4.3294, -8.6801, -6.8991], [-4.3317, -8.6505, -4.3458], [-2.1689, -8.7153, -8.4376], [-2.1633, -4.3497, -2.7877], [-2.1628, -6.5441, -1.2794], [-2.1686, -6.5117, -9.9256], [0.0056, -6.4903, -2.8016], [0.0006, -6.4941, -8.3988], [-0.0036, -8.6685, -6.888], [-0.0197, -8.6458, -4.334], [2.1681, -8.671, -8.3961], [2.1759, -4.3294, -2.7927], [2.167, -6.5079, -1.2723], [2.1666, -6.5099, -9.9256], [4.3313, -6.4938, -2.8063], [-6.1832, -12.9992, -2.9342], [4.3219, -4.2778, -6.8702], [4.3564, -4.3082, -4.3013], [-4.3935, -15.2113, -2.829], [-4.2925, -15.0513, -8.3396], [6.5033, -6.4856, -12.4949], [6.501, -6.5155, -9.9417], [-2.1689, -17.2837, -8.4376], [6.4863, -12.9992, -14.0018], [-4.3289, -4.3284, -6.8641], [-4.3344, -4.3332, -4.3188], [-2.1663, -4.3444, -8.3938], [8.6695, -10.8161, -8.3836], [-2.1552, -2.1665, -1.2702], [-2.1445, -2.1667, -9.9102], [0.0313, -2.1666, -2.7797], [0.0593, -2.1664, -8.4142], [-0.0018, -4.3254, -6.8665], [0.0029, -4.325, -4.3219], [2.1587, -4.3476, -8.3899], [-8.6568, -10.8363, 2.8032], [2.2105, -2.1665, -1.2551], [2.3169, -2.1666, -9.885], [-6.37, -12.9994, 2.8954], [0.0006, -19.5043, -8.3988], [-0.0018, -0.0073, -6.8665], [0.0029, -0.0082, -4.3219], [-8.6741, -10.8185, -2.7939], [-2.1585, -15.2419, -5.6436], [-0.0207, -17.2998, 0.0017], [2.125, -15.1494, -5.5901], [4.3374, -12.9993, -11.1847], [-6.4831, -10.8148, -5.6114], [-4.3835, -12.9994, 0.0356], [-2.1584, -10.7568, -5.6436], [0.0438, -12.9994, 0.0311], [2.1251, -10.8492, -5.5901], [4.3323, -8.6719, -11.199], [6.4988, -10.8343, -5.5933], [8.665, -8.6725, -11.2018], [-8.6607, -8.6752, 0.0087], [-6.5004, -6.4939, -5.603], [-4.3224, -8.7118, -0.014], [-2.1677, -6.4934, -5.6059], [-0.0208, -8.699, 0.0018], [2.172, -6.4906, -5.5873], [4.3497, -4.351, -11.2072], [6.5104, -6.4542, -5.6099], [-4.334, -4.3316, 0.0026], [-2.1665, -2.1665, -5.5918], [0.0215, -4.3277, 0.0054], [2.1699, -2.1665, -5.589], [0.0215, -0.0054, 0.0054]]}}}, "along c": {"the hops in one period of r²SCAN's route, each in some orientation and sense": [2, 1, 1], "limiting hop": {"r²SCAN": 2, "PBEsol": 2, "RPBE": 2}, "migration barrier, eV": {"r²SCAN": 0.33, "PBEsol": 0.14, "RPBE": 0.21, "spread": "0.19 eV, or 83% of their mean size"}, "activation energy, with its formation, eV": {"r²SCAN": 1.0, "PBEsol": 0.64, "RPBE": 0.81, "spread": "0.36 eV, or 44% of their mean size"}, "r²SCAN migration volume": -7.9, "rates": {"r²SCAN unstable mode, i THz": 4.2, "r²SCAN Vineyard prefactor from form 1, in the fixed cell, THz": 46.0, "prefactor with thermal expansion, as used, THz": 8.8, "prefactor in a method with another limiting hop or lowest form, from r²SCAN's vibrations of those, with thermal expansion, as used, THz": {"PBEsol": 4.1}, "log10 of the passages over one such saddle each way, per second, over the number of defects in the lowest form": {"100 °C": {"r²SCAN": 8.4, "PBEsol": 10.7, "RPBE": 10.1, "spread": 2.3}, "300 °C": {"r²SCAN": 10.0, "PBEsol": 11.4, "RPBE": 11.1, "spread": 1.4}, "400 °C": {"r²SCAN": 10.4, "PBEsol": 11.5, "RPBE": 11.4, "spread": 1.1}}}, "log10 of the defect's own diffusion coefficient at 300 °C, in cm²/s": {"r²SCAN": -5.1, "PBEsol": -3.8, "RPBE": -4.2}, "limiting saddle, in r²SCAN": {"moving atoms": [{"element": "Al", "off the straight line": 0.0, "neighbours": {"Ca": "4 at 3.15", "Al": "8 at 3.25"}}], "structure": {"elements, in order": "Al99Ca25", "positions": [[-2.1665, -13.1983, -2.586], [-2.1666, -15.1659, -11.1917], [-0.1995, -15.166, -2.5861], [-0.1991, -15.1659, -8.6056], [-0.0731, -17.2597, -6.8981], [-0.0729, -17.2595, -4.2938], [2.1409, -17.3286, -8.3805], [2.1413, -13.0028, -2.8115], [2.128, -15.1658, -1.277], [2.1283, -15.1657, -9.915], [4.313, -15.1659, -2.7931], [4.3362, -10.8359, -8.3939], [4.3234, -13.0011, -6.8671], [4.3237, -13.0011, -4.3249], [6.4935, -12.9931, -8.3939], [-6.4964, -8.6635, -2.7979], [-6.5069, -10.8259, -1.2751], [-6.5066, -10.8258, 1.2754], [-4.3297, -10.858, -2.8113], [-4.3294, -10.8582, -8.3803], [-4.2602, -13.0722, -6.898], [-4.2601, -13.0721, -4.2936], [-2.1665, -13.1985, -8.6057], [-2.1663, -8.6864, -2.793], [-2.1667, -10.8712, -1.2767], [-2.1664, -10.8712, -9.9149], [-0.0038, -10.8582, -2.8114], [-0.0035, -10.8583, -8.3804], [-0.0731, -13.0723, -6.898], [-0.0729, -13.0723, -4.2937], [2.141, -13.0029, -8.3804], [2.1638, -8.6631, -2.7979], [2.1734, -10.8256, -1.2753], [2.1738, -10.8256, -9.9165], [4.3358, -10.8358, -2.7981], [4.3586, -6.4961, -8.4073], [4.326, -8.6735, -6.8712], [4.3262, -8.6734, -4.3207], [6.5033, -8.6407, -8.4073], [6.5034, -8.6408, -13.9764], [6.5011, -10.8231, -12.463], [6.5013, -10.823, -9.9208], [8.6662, -10.8128, -13.9946], [-2.1665, -17.1336, -2.5862], [8.6663, -8.6279, -6.8727], [8.6665, -8.6279, -15.5109], [-0.0036, -19.4736, -2.8114], [2.1412, -17.3289, -2.8114], [-8.6591, -8.6733, 4.3206], [-8.6588, -8.6731, -4.3206], [-6.4967, -8.6632, 2.7979], [4.3131, -15.166, -8.3988], [-6.5095, -6.4982, -1.2712], [-6.5093, -6.498, 1.2711], [-4.3393, -6.5056, -2.7979], [-4.3392, -6.5057, -8.3939], [-4.3315, -8.6757, -6.867], [-4.3312, -8.6756, -4.3248], [-2.1666, -8.6862, -8.3987], [-2.1663, -4.3333, -2.798], [-2.1668, -6.5089, -1.2737], [-2.1666, -6.5088, -9.918], [0.0059, -6.5057, -2.7979], [0.006, -6.5058, -8.3938], [-0.0016, -8.6759, -6.867], [-0.0014, -8.6758, -4.3247], [2.1635, -8.6632, -8.3939], [2.1868, -4.3332, -2.8029], [2.1759, -6.4979, -1.2711], [2.1762, -6.4978, -9.9206], [4.3582, -6.4962, -2.7846], [-6.4743, -13.003, -2.8113], [4.3716, -4.3332, -6.8727], [4.3718, -4.3332, -4.319], [-4.1337, -15.1659, -2.5861], [-4.1337, -15.1658, -8.6057], [6.5723, -6.4267, -12.494], [6.5726, -6.4267, -9.8897], [-2.1667, -17.1334, -8.6057], [6.4937, -12.9933, -13.9898], [-4.3423, -4.3331, -6.8697], [-4.342, -4.3329, -4.3221], [-2.1666, -4.3331, -8.3939], [8.6662, -10.8127, -8.389], [-2.1667, -2.1575, -1.2739], [-2.1664, -2.1574, -9.9181], [0.0059, -2.1605, -2.798], [0.0061, -2.1606, -8.3939], [0.0092, -4.3332, -6.8697], [0.0094, -4.3331, -4.3222], [2.1867, -4.3329, -8.3889], [-8.6692, -10.8356, 2.798], [2.176, -2.1682, -1.2712], [2.1762, -2.168, -9.9207], [-6.4743, -13.0031, 2.8115], [-0.0034, -19.4737, -8.3805], [-0.0017, 0.0095, -6.8671], [-0.0016, 0.0096, -4.3248], [-8.6691, -10.8357, -2.798], [-2.1666, -15.166, -5.5959], [0.0602, -17.3926, 0.0001], [2.1391, -15.1659, -5.5958], [4.3255, -13.0034, -11.1918], [-6.4721, -10.8602, -5.5962], [-4.3932, -12.9393, -0.0001], [-2.1665, -10.8601, -5.596], [0.0601, -12.9392, -0.0002], [2.1391, -10.8604, -5.596], [4.3605, -8.6387, -11.1919], [6.5037, -10.8252, -5.5958], [8.6661, -8.6388, -11.1918], [-8.6937, -8.6388, -0.0001], [-6.5073, -6.4953, -5.5958], [-4.3292, -8.6739, 0.0], [-2.1664, -6.5001, -5.5959], [-0.0041, -8.6738, 0.0], [2.1744, -6.4956, -5.596], [4.3605, -4.333, -11.1917], [6.4397, -6.5598, -5.5958], [-4.3336, -4.3332, 0.0], [-2.1665, -2.166, -5.5958], [0.0004, -4.3331, 0.0001], [2.1743, -2.1708, -5.5958], [-0.004, 0.0077, 0.0]]}}}}, "for reference, copper's vacancy, calculated alike": {"migration barrier, eV": {"r²SCAN": 0.81, "PBEsol": 0.82, "RPBE": 0.69}, "activation energy, with its formation, eV": {"r²SCAN": 1.96, "PBEsol": 2.07, "RPBE": 1.68}}, "run_times": ["r²SCAN relaxation of the crystal, and its stresses in each functional, in our DFT code (5 atoms): 65 s on 16 vCPUs (AMD EPYC).", "r²SCAN relaxation in our DFT code, 3 runs (124 to 125 atoms): 7 to 10 s each on one H200.", "r²SCAN single point, with a search for lower electronic states, in our DFT code, 5 runs (124 to 125 atoms): 12 to 16 s each on one H200.", "PBEsol single point, with a search for lower electronic states, in our DFT code, 5 runs (124 to 125 atoms): 10 to 15 s each on one H200.", "RPBE single point, with a search for lower electronic states, in our DFT code, 5 runs (124 to 125 atoms): 11 s each on one H200.", "r²SCAN vibrations in our DFT code, 5 runs (124 to 125 atoms): 11 to 287 s each on one H200.", "search for forms and paths on a learned potential (124 atoms): 171 s on 16 vCPUs (AMD EPYC).", "r²SCAN single points on proposed structures in our DFT code, 2 runs (124 atoms): 7 to 11 s each on one H200.", "r²SCAN climbing-image elastic band in our DFT code, 2 runs (124 atoms): 15 s each on one H200."]}